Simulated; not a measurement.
{"formula": "CaHf2N3", "space_group": "Immm", "property": "Bader charges", "method": {"name": "r²SCAN, with Bader's analysis of the density", "program": "our DFT code", "known_error": "In our tests on over 100 crystals, our DFT code's and VASP's mean charges of an element differed by 0.01 e in the median, and by about 0.3 e at most, in perchlorates, where our DFT code's match a calculation with all the electrons."}, "notes": ["Sites are numbered by element in the order of the structure's list, and are given only where an element's atoms differ by 0.05 e or more.", "A Bader charge is not an oxidation state: in a salt it's usually smaller, and in an alloy it also counts how the atoms share the space.", "Our own script averages the atoms' charges, and gives any maximum of the density on a bond between two like atoms of a non-metal or metalloid to those atoms.", "Electrons between the atoms, as in an electride, count as an atom's unless the density has a maximum there.", "The values leave out spin–orbit coupling."], "values": {"mean_charges_e": {"Ca": 1.44, "Hf": 2.13, "N": -1.9}, "charges_of_unlike_sites_e": {"N1": -1.85, "N2": -1.93}, "mean_basin_volumes_Å3": {"Ca": 13.4, "Hf": 12.1, "N": 15.6}}, "structure": {"cell": {"a": 3.475, "b": 4.405, "c": 11.01}, "sites": [["Ca", "2a", 0, 0, 0], ["Hf", "4i", 0, 0, 0.3143], ["N", "2c", 0.5, 0.5, 0], ["N", "4j", 0.5, 0, 0.1999]], "relaxed_in": "r²SCAN", "starting_structure": "a guess, made by putting other elements into a known structure and scaling its cell"}, "ground_state": {"method": "r²SCAN", "program": "our DFT code", "energy_above_hull_meV_per_atom": 197, "magnetic_order": "none"}, "notes_on_the_results": {"notes": ["The remaining notes are on the crystal's structure and ground state.", "The crystal lies 197 meV per atom above another structure of this formula, one from our own calculations in space group P-3m1."]}, "run_times": {"this_property": ["Our DFT code, r²SCAN single point with Bader charges (6 atoms, 1,125 k-points): 23 s on 4 vCPUs (Intel Xeon)."]}}